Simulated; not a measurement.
{"capacitor": "A film of monoclinic (P2₁/c) ZrO₂ (001), 8 cation planes thick, at the polar bulk's lattice, between RuAl(110) electrodes", "model": "It's a periodic stack at 0 K, which starts as one domain with abrupt, coherent interfaces, though the search may move their outermost anions. One slab of the electrode joins the film's top to the next image's bottom, which shorts the capacitor. The cell's area is 80.0 Å², each plane has 6 of the film's cations, and the electrodes are strained onto it. Below, the bulk is a crystal that is held at the film's lattice in the plane, and relaxed across it. Unless a change is named, the film starts stoichiometric, with each face ending in half of a plane of O, one for each outermost cation. Its twofold axis lies in the plane, along the polar bulk's long axis, and is listed first. Polarisation is counted from the cubic fluorite's, with every O kept between its two planes of cations.", "method": "Plane-wave PAW DFT in VASP 6.6.1 at 520 eV, with 2 irreducible k-points, Gaussian smearing of 0.15 eV and no spin. For each face the learned potential PET-MAD proposed structures, from a basin-hopping search of the registry and the outermost atoms' places, at one orientation of the electrode. Where it found several low ones, they were ranked by three DFT steps each, in a film of 6 cation planes whose middle was held as in the bulk. The whole stack's atoms and its third cell vector were then relaxed in r²SCAN+rVV10, with PET-MAD proposing the steps. Every other method is a single point on that structure. A barrier is the distance from the Fermi level to the film's band edge, extrapolated to its outermost cations along the straight line of the electrostatic potential at its middle's atoms, whose slope is the field. In a polar (001) fluorite that line is fitted with a tail from each face, which falls to 31% a plane, so its field is the one that the middle would have without the faces' distortions. r²SCAN+rVV10's edges are those of a crystal that repeats the film's middle, on a Γ-centred mesh and without spin–orbit coupling. Each other method's edges are those, moved by its difference from r²SCAN+rVV10 in the bulk. r²SCAN+rVV10, PBEsol, LDA and RPBE, whose gaps are too small, are each self-consistent in the whole stack, as is TASK, whose gap is wider. The values with HSE06's edges keep r²SCAN+rVV10's potential and Fermi level in the stack. The polarisation is the Berry phase of the crystal that repeats the middle, and the displacement field adds the electrons' response to the film's field, by PBEsol's optical permittivity. A layer's offset is null where it lacks a fifth or more of the bulk's anions. A contact is a pair within 1.2 times the sum of its covalent radii, and isn't a bond where anions lie between two metals.", "known_errors": "These ideal interfaces miss our marks against measured ones, which are rough, oxidised and full of defects. Our 52 barriers with HSE06's edges are a mean of 0.6 eV (28%) off, counting three that we couldn't calculate as wholly wrong, and their changes between electrodes 0.47 eV (94%), with 71% of signs right. In GaN the Fermi level always came out too near the valence band, by up to 1.2 eV. In our own tests, HSE06 in the whole stack differed from its edges alone by a mean of 0.15 eV, and by up to 0.7 (25%). An electrode twice as thick moved two stacks' barriers by up to 0.07 eV (3%), and Quantum ESPRESSO matched VASP's PBEsol barriers to a mean of 0.01 eV (under 1%). These energies have no measured values to be checked against. Faces of nearly the same energy can have very different barriers, and the search can miss a lower one. Between HfO₂, Hf₀.₅Zr₀.₅O₂ and ZrO₂ on one electrode, beyond the usual shift between those films, 30% of the barriers differed by over 0.25 eV (14% of their mean), and the worst by 2.5 eV, which can reverse the change on switching. So such a difference may come from the face that was found, and not from the film or electrode.", "numerical_checks": "The relaxation took 7 DFT points, and left a largest force of 0.028 eV/Å. A single point with spin kept some moments, but changed the energy by under 0.005 eV a cell, which is too little to tell whether the stack is magnetic. A finer k-mesh moves PBEsol's barriers by up to 0.012 eV (0.3% of its gap), and the voltage across the film from 0.081 to 0.079 V (by 2%).", "the_film's_bulk": {"lattice": "held at the film's in the plane", "atoms_in_its_cell": 12, "that_cell's_r²SCAN+rVV10_edges_A": [5.269, 5.059, 5.269], "angles_deg": [98.5, 90.0, 90.0], "gaps_eV": {"r²SCAN+rVV10": 4.23, "PBEsol": 3.68, "LDA": 3.64, "RPBE": 3.8, "TASK": 5.0, "HSE06": 5.33}, "the_polar_phase's_r²SCAN+rVV10_polarisation_across_the_film_uC_per_cm2": 54.3, "its_PBEsol_optical_permittivity": 5.43}, "the_electrodes": {"crystal": "CsCl-type RuAl", "face": "RuAl(110)", "r²SCAN+rVV10_bulk_a_b_c_A": [2.981, 2.981, 2.981], "principal_strains_to_fit_the_film_percent": [3.9, 2.1], "atomic_planes": 5, "atoms_in_its_first_plane": {"Al": 6, "Ru": 6}}, "against_the_polar_film": {"about": "Both capacitors have the same atoms and the polar bulk's lattice in the plane, and each has its own lowest interfaces.", "this_film": "It stays monoclinic.", "the_polar_film": "It stays polar, with 107% of the bulk's polarisation across its middle.", "energy_over_the_polar_capacitor_meV_per_formula_unit": {"r²SCAN+rVV10": -31.0, "PBEsol": -45.0, "LDA": -33.0, "RPBE": -85.0, "the_methods_agree_in_sign": "yes", "PBEsol_on_a_finer_k-mesh": -45.0, "r²SCAN+rVV10_with_spin": -31.0}, "the_same_for_the_bulk_crystals_in_that_plane_meV_per_formula_unit": {"r²SCAN+rVV10": -30.0, "PBEsol": -46.0, "LDA": -37.0, "RPBE": -71.0}, "what_the_two_interfaces_and_the_field_add_to_that_difference_J_per_m2": {"r²SCAN+rVV10": -0.01, "PBEsol": 0.01, "LDA": 0.04, "RPBE": -0.14}}, "the_film": {"outcome": "It stays monoclinic.", "between_the_outermost_cation_planes_A": 18.31, "barriers_at_the_bottom_and_top_eV": {"HSE06's edges on r²SCAN+rVV10's line-up": {"for_electrons": [1.45, 1.54], "for_holes": [3.83, 3.75]}, "r²SCAN+rVV10": {"for_electrons": [1.06, 1.15], "for_holes": [3.12, 3.04]}, "PBEsol": {"for_electrons": [0.85, 0.93], "for_holes": [2.79, 2.7]}, "LDA": {"for_electrons": [0.8, 0.88], "for_holes": [2.8, 2.71]}, "RPBE": {"for_electrons": [0.93, 1.01], "for_holes": [2.83, 2.75]}, "TASK": {"for_electrons": [1.4, 1.48], "for_holes": [3.56, 3.48]}, "PBEsol_on_a_finer_k-mesh": {"for_electrons": [0.86, 0.94], "for_holes": [2.77, 2.69]}}, "upward_field_in_the_film_MV_per_cm": {"r²SCAN+rVV10": 0.5, "PBEsol": 0.4, "LDA": 0.5, "RPBE": 0.4, "TASK": 0.4}, "r²SCAN+rVV10_in_the_middle": {"upward_polarisation_of_its_structure_at_no_field_uC_per_cm2": -0.2, "upward_displacement_field_uC_per_cm2": 0.0, "strain_across_the_film_percent": 0.4}, "r²SCAN+rVV10_cation_planes_from_the_bottom": {"height_A": [0.0, 2.61, 5.24, 7.86, 10.48, 13.09, 15.71, 18.31], "cations'_offset_above_their_layer's_anions_A": [null, 0.0, 0.0, 0.0, 0.0, 0.0, 0.0, null], "that_offset_in_the_bulk_A": [0.0, 0.0, 0.0, 0.0, 0.0, 0.0, 0.0, 0.0], "states_at_the_Fermi_level_per_eV_and_cation": [0.067, 0.0028, 0.00018, 1e-05, 1e-05, 0.00018, 0.0032, 0.065], "cations'_mean_Bader_charge_e": [2.44, 2.67, 2.67, 2.67, 2.67, 2.67, 2.67, 2.45]}, "r²SCAN+rVV10_interfaces": {"bottom": {"outermost_cations_to_the_electrode's_first_plane_A": 2.59, "that_plane's_buckling_A": 0.65, "outermost_non-metals'_heights_beyond_those_cations_A": {"O": [0.42, 0.81, 0.87, 1.05, 1.1, 1.18]}, "contacts_from_the_film_to_the_electrode": [{"pair": "O–Al", "per_nm2": 6.3, "shortest_and_mean_A": [1.87, 1.9]}, {"pair": "O–Ru", "per_nm2": 7.5, "shortest_and_mean_A": [2.09, 2.24]}, {"pair": "Zr–Ru", "per_nm2": 13.8, "shortest_and_mean_A": [2.66, 3.18]}, {"pair": "Zr–Al", "per_nm2": 13.8, "shortest_and_mean_A": [2.88, 3.24]}], "Bader_charge_of_the_electrode's_nearer_half_e_per_nm2": 2.25, "outermost_non-metals'_mean_Bader_charges_e": {"O": -1.38}, "search": "PET-MAD relaxed 192 structures, and DFT tried 4. In J/m² over the chosen one they had 0.01, 0.01, 0.02, 0.00 in r²SCAN+rVV10, roughly, and -0.02, -0.00, -0.00, 0.00 on PET-MAD."}, "top": {"outermost_cations_to_the_electrode's_first_plane_A": 2.64, "that_plane's_buckling_A": 0.41, "outermost_non-metals'_heights_beyond_those_cations_A": {"O": [0.42, 0.5, 0.56, 1.14, 1.19, 1.3]}, "contacts_from_the_film_to_the_electrode": [{"pair": "O–Al", "per_nm2": 5.0, "shortest_and_mean_A": [1.81, 1.86]}, {"pair": "O–Ru", "per_nm2": 7.5, "shortest_and_mean_A": [2.17, 2.24]}, {"pair": "Zr–Ru", "per_nm2": 13.8, "shortest_and_mean_A": [2.65, 3.16]}, {"pair": "Zr–Al", "per_nm2": 8.8, "shortest_and_mean_A": [2.89, 3.13]}], "Bader_charge_of_the_electrode's_nearer_half_e_per_nm2": 1.78, "outermost_non-metals'_mean_Bader_charges_e": {"O": -1.37}, "search": "PET-MAD relaxed 192 structures, and DFT tried 4. In J/m² over the chosen one they had 0.00, 0.02, 0.01, 0.07 in r²SCAN+rVV10, roughly, and 0.00, 0.00, 0.00, 0.03 on PET-MAD."}}, "r²SCAN+rVV10_structure": {"formula": "O96Zr48Al30Ru30", "cell_A": [[5.269, 0.0, 0.0], [0.0, 15.177, 0.0], [-1.036, -2.208, 31.735]], "only_these_atoms_are_printed": "those from 0.7 Å inside the outermost cations' planes to 3.7 Å outside", "atoms_x_y_z_A": "Ru 4.81 0.78 -3.01; Al 1.87 8.70 -2.77; Al 3.73 11.09 -2.71; Al 0.12 6.24 -2.69; Ru 2.83 13.62 -2.60; Al 3.52 3.79 -2.56; Ru 2.80 6.18 -2.53; Ru 0.88 3.38 -2.49; Ru 4.46 8.67 -2.49; Ru 1.16 11.09 -2.45; Al 2.28 0.95 -2.43; Al 0.17 13.33 -2.35; O 3.70 1.07 -1.18; O 1.21 6.48 -1.10; O 1.30 1.75 -1.05; O 4.29 3.55 -0.87; O 4.33 13.63 -0.81; O 4.46 8.39 -0.42; Zr 0.19 10.12 -0.17; Zr 0.11 0.24 -0.16; Zr 0.19 5.07 -0.06; Zr 2.69 12.56 0.02; Zr 2.79 7.37 0.11; Zr 2.87 2.35 0.27; O 1.77 9.06 0.48; O 1.59 14.17 0.53; O 1.69 3.99 0.63; O 3.63 5.88 17.74; O 3.43 0.77 17.85; O 3.56 10.92 17.88; Zr 2.48 7.47 18.07; Zr 2.45 12.67 18.19; Zr 2.41 2.46 18.19; Zr 5.11 4.72 18.42; Zr 5.10 14.90 18.46; Zr 5.12 9.82 18.51; O 0.63 1.58 18.72; O 0.93 11.50 18.81; O 0.87 6.49 18.87; O 3.60 3.67 19.45; O 1.66 14.14 19.50; O 3.50 8.44 19.61; Al 1.02 6.32 20.77; Ru 3.50 13.93 20.77; Ru 0.11 1.42 20.82; Ru 1.66 11.43 20.85; Ru 1.80 3.87 20.86; Al 2.44 9.10 20.98; Ru 5.18 8.86 20.98; Ru 3.67 6.51 21.00; Al 4.27 11.55 21.04; Al 0.79 14.06 21.08; Al 4.46 3.83 21.09; Al 2.75 1.28 21.17"}}, "run_times": ["r²SCAN+rVV10 relaxation of the film's bulk crystal in VASP, 2 runs (12 atoms): 608 to 924 s each on 32 vCPUs (AMD EPYC).", "r²SCAN+rVV10, PBEsol, LDA, RPBE, TASK band edges of the film's bulk crystal in VASP, 2 runs (12 atoms): 92 to 101 s each on 32 vCPUs (AMD EPYC).", "HSE06 band edges of the film's bulk crystal in VASP, 2 runs (12 atoms): 2,387 to 3,858 s each on 32 vCPUs (AMD EPYC).", "r²SCAN+rVV10 Berry phases and PBEsol optical permittivity of the film's bulk crystal in VASP (12 atoms): 736 s on 32 vCPUs (AMD EPYC).", "r²SCAN+rVV10 relaxation of an electrode's bulk crystal in VASP (2 atoms): 301 s on 16 vCPUs (AMD EPYC).", "search for an interface's structure with the learned potential PET-MAD, 4 runs (132 atoms): 456 to 915 s each on 32 vCPUs (AMD EPYC, Intel Xeon).", "first relaxation of a capacitor with the learned potential PET-MAD, 16 runs (168 to 204 atoms): 12 to 30 s each on 8 vCPUs (AMD EPYC, Intel Xeon).", "r²SCAN+rVV10 relaxation of a capacitor in VASP, with steps from PET-MAD, 16 runs (168 to 204 atoms): 1,271 to 5,131 s each on 32 vCPUs (AMD EPYC, Intel Xeon).", "r²SCAN+rVV10 single point of a capacitor in VASP, with Bader charges by critic2, 2 runs (204 atoms): 1,250 to 1,451 s each on 32 vCPUs (AMD EPYC).", "PBEsol, LDA, RPBE single points of a capacitor in VASP, 2 runs (204 atoms): 1,628 to 1,681 s each on 32 vCPUs (AMD EPYC).", "PBEsol single point of a capacitor in VASP, 2 runs (204 atoms): 1,471 to 1,844 s each on 32 vCPUs (AMD EPYC).", "r²SCAN+rVV10 single point of a capacitor with spin in VASP, 2 runs (204 atoms): 2,499 to 4,076 s each on 32 vCPUs (AMD EPYC, Intel Xeon).", "TASK single point of a capacitor in VASP, 2 runs (204 atoms): 1,112 to 1,580 s each on 32 vCPUs (AMD EPYC).", "r²SCAN+rVV10 band edges and Berry phase of a crystal that repeats the film's middle in VASP, 2 runs (12 atoms): 76 to 99 s each on 32 vCPUs (AMD EPYC)."]}